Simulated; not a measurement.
{"series": "Paramagnetic pairs with Ga on a site of Mg in rock-salt MgO, at the charge -1", "what_changes": "its partner (a small v is a vacancy)", "about": "These values are gathered from the members' own records, and the series may have further members that aren't given here. A pair of members is compared in the methods that have both. The methods disagree on it if two put it in opposite orders, each by more than any stated margin, and it's otherwise too close to tell if one is within that margin. Signs are counted likewise. A percentage is null where the mean size is within the margin. Agreement between methods doesn't show that they're right.", "quantities": [{"quantity": "the principal hyperfine coupling of ²⁵Mg, for the shell and along the axis where it's largest in HSE06, in MHz", "methods_and_checks": ["These are calculated by DFT in VASP, in HSE06, a dielectric-dependent PBE0, r²SCAN and PBEsol, all at HSE06's static structure, with no spin–orbit coupling. Even in the hybrids, a small isotropic part can be off by tens of per cent or more for that reason, as each record's tests on radicals show. Each cell has one k-point. For the same spin density a coupling goes as 1/S. Against measured couplings, HSE06's median error in size was 7% for nuclei other than transition-metal guests' own, which passed our check, and 39% for those, which missed it: d³ and d⁵ ions were too small, and the d⁷ and d⁸ ions of Co, Ni and Cu too large."], "members": [{"member": "Ga_Mg, S = 1/2", "note": "never the lowest charge", "HSE06": -3.18, "DD-PBE0": -3.17, "r²SCAN": -3.16, "PBEsol": -3.19}, {"member": "H_i, S = 1/2", "note": "never the lowest charge", "HSE06": -8.06, "DD-PBE0": -7.54, "r²SCAN": -8.26, "PBEsol": -10.1}, {"member": "Li_Mg, S = 1/2", "note": "never the lowest charge", "HSE06": -8.3, "DD-PBE0": -7.76, "r²SCAN": -8.49, "PBEsol": -9.88}, {"member": "N_O, S = 1/2", "note": "never the lowest charge", "HSE06": -10.5, "DD-PBE0": -9.78, "r²SCAN": -10.8, "PBEsol": -12.3}, {"member": "Na_Mg, S = 1/2", "note": "never the lowest charge", "HSE06": -7.95, "DD-PBE0": -7.43, "r²SCAN": -8.09, "PBEsol": -9.5}, {"member": "Sc_Mg, S = 1/2", "HSE06": -2.1, "DD-PBE0": -1.8, "r²SCAN": -2.52, "PBEsol": -3.63}, {"member": "Ti_Mg, S = 1", "note": "the PAW file's error in its metal's a is large", "HSE06": 0.7, "DD-PBE0": 0.75, "r²SCAN": 0.66, "PBEsol": 0.25}], "agreement": {"margin": 1.0, "all methods": {"on_each_member's_sign": {"agree": 6, "disagree": 0, "too_close_to_tell": 1}, "on_each_pair's_order": {"agree": 17, "disagree": 0, "too_close_to_tell": 4}}, "DD-PBE0 against HSE06": {"on_each_member's_sign": {"agree": 6, "disagree": 0, "too_close_to_tell": 1}, "on_each_pair's_order": {"agree": 18, "disagree": 0, "too_close_to_tell": 3}, "mean_difference": 0.38, "mean_absolute_difference_as_percent_of_the_mean_size": 6.5, "mean_absolute_difference_in_changes_between_members_as_percent_of_their_mean_size": 6.5}, "r²SCAN against HSE06": {"on_each_member's_sign": {"agree": 6, "disagree": 0, "too_close_to_tell": 1}, "on_each_pair's_order": {"agree": 17, "disagree": 0, "too_close_to_tell": 4}, "mean_difference": -0.181, "mean_absolute_difference_as_percent_of_the_mean_size": 3.2, "mean_absolute_difference_in_changes_between_members_as_percent_of_their_mean_size": 3.7}, "PBEsol against HSE06": {"on_each_member's_sign": {"agree": 6, "disagree": 0, "too_close_to_tell": 1}, "on_each_pair's_order": {"agree": 17, "disagree": 0, "too_close_to_tell": 4}, "mean_difference": -1.28, "mean_absolute_difference_as_percent_of_the_mean_size": 22.0, "mean_absolute_difference_in_changes_between_members_as_percent_of_their_mean_size": 17.4}}}, {"quantity": "the principal hyperfine coupling of ¹⁷O, for the shell and along the axis where it's largest in HSE06, in MHz", "methods_and_checks": ["These are calculated by DFT in VASP, in HSE06, a dielectric-dependent PBE0, r²SCAN and PBEsol, all at HSE06's static structure, with no spin–orbit coupling. Even in the hybrids, a small isotropic part can be off by tens of per cent or more for that reason, as each record's tests on radicals show. Each cell has one k-point. For the same spin density a coupling goes as 1/S. Against measured couplings, HSE06's median error in size was 7% for nuclei other than transition-metal guests' own, which passed our check, and 39% for those, which missed it: d³ and d⁵ ions were too small, and the d⁷ and d⁸ ions of Co, Ni and Cu too large."], "members": [{"member": "Ga_Mg, S = 1/2", "note": "never the lowest charge", "HSE06": -72.9, "DD-PBE0": -77.5, "r²SCAN": -73.3, "PBEsol": -59.5}, {"member": "H_i, S = 1/2", "note": "never the lowest charge", "HSE06": -161.0, "DD-PBE0": -165.0, "r²SCAN": -163.0, "PBEsol": -146.0}, {"member": "Li_Mg, S = 1/2", "note": "never the lowest charge", "HSE06": -148.0, "DD-PBE0": -154.0, "r²SCAN": -148.0, "PBEsol": -127.0}, {"member": "N_O, S = 1/2", "note": "never the lowest charge", "HSE06": -184.0, "DD-PBE0": -191.0, "r²SCAN": -184.0, "PBEsol": -154.0}, {"member": "Na_Mg, S = 1/2", "note": "never the lowest charge", "HSE06": -143.0, "DD-PBE0": -147.0, "r²SCAN": -141.0, "PBEsol": -127.0}, {"member": "Sc_Mg, S = 1/2", "HSE06": -27.2, "DD-PBE0": -24.1, "r²SCAN": -36.5, "PBEsol": -25.7}, {"member": "Ti_Mg, S = 1", "note": "the PAW file's error in its metal's a is large", "HSE06": 7.24, "DD-PBE0": 7.12, "r²SCAN": 9.23, "PBEsol": 7.0}], "agreement": {"margin": 1.0, "all methods": {"on_each_member's_sign": {"agree": 7, "disagree": 0}, "on_each_pair's_order": {"agree": 20, "disagree": 0, "too_close_to_tell": 1}}, "DD-PBE0 against HSE06": {"on_each_member's_sign": {"agree": 7, "disagree": 0}, "on_each_pair's_order": {"agree": 21, "disagree": 0}, "mean_difference": -3.23, "mean_absolute_difference_as_percent_of_the_mean_size": 3.9, "mean_absolute_difference_in_changes_between_members_as_percent_of_their_mean_size": 4.7}, "r²SCAN against HSE06": {"on_each_member's_sign": {"agree": 7, "disagree": 0}, "on_each_pair's_order": {"agree": 21, "disagree": 0}, "mean_difference": -1.1, "mean_absolute_difference_as_percent_of_the_mean_size": 2.1, "mean_absolute_difference_in_changes_between_members_as_percent_of_their_mean_size": 4.6}, "PBEsol against HSE06": {"on_each_member's_sign": {"agree": 7, "disagree": 0}, "on_each_pair's_order": {"agree": 20, "disagree": 0, "too_close_to_tell": 1}, "mean_difference": 13.8, "mean_absolute_difference_as_percent_of_the_mean_size": 13.1, "mean_absolute_difference_in_changes_between_members_as_percent_of_their_mean_size": 14.4}}}]}